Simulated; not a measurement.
{"series": "Ordered monolayers: R–COOH → RCOO* + H*; bare rutile SnO₂(110); 1.86 molecules per nm²", "what_changes": "the tail", "about": "These values are gathered from the members' own records, and the series may have further members that aren't given here. A pair of members is compared in the methods that have both. The methods disagree on it if two put it in opposite orders, each by more than any stated margin, and it's otherwise too close to tell if one is within that margin. Signs are counted likewise. A percentage is null where the mean size is within the margin. Agreement between methods doesn't show that they're right.", "quantities": [{"quantity": "the energy of the equation, per molecule, in eV", "methods_and_checks": ["Plane-wave PAW DFT in VASP 6.6.1, at 0 K with no vibrations. rev-vdW-DF2 relaxed the structures, and r²SCAN+rVV10, optB88-vdW and BEEF-vdW are single points on those. These calculations missed our marks against measured monolayers, as their changes of work function are off by 69 to 87%, mostly too negative, and their energies are unchecked. A second, harder search of 55 random layers found a packing over 0.1 eV lower for 3 of them, by up to 0.3 eV (16%). It moved their changes of work function, which depend strongly on the packing, by about 0.14 eV (12%) on average, and by up to 1.6 eV."], "members": [{"member": "R = 1H,1H,2H,2H-perfluorohexyl", "rev-vdW-DF2": -3.03, "r²SCAN+rVV10": -3.53, "optB88-vdW": -3.39, "BEEF-vdW": -2.79}, {"member": "R = pentafluorophenyl", "rev-vdW-DF2": -2.82, "r²SCAN+rVV10": -3.31, "optB88-vdW": -3.08, "BEEF-vdW": -2.5}], "agreement": {"margin": 0.1, "all methods": {"on_each_member's_sign": {"agree": 2, "disagree": 0}, "on_each_pair's_order": {"agree": 1, "disagree": 0}}, "r²SCAN+rVV10 against rev-vdW-DF2": {"on_each_member's_sign": {"agree": 2, "disagree": 0}, "on_each_pair's_order": {"agree": 1, "disagree": 0}, "mean_difference": -0.495, "mean_absolute_difference_as_percent_of_the_mean_size": 16.9, "mean_absolute_difference_in_changes_between_members_as_percent_of_their_mean_size": 4.8}, "optB88-vdW against rev-vdW-DF2": {"on_each_member's_sign": {"agree": 2, "disagree": 0}, "on_each_pair's_order": {"agree": 1, "disagree": 0}, "mean_difference": -0.31, "mean_absolute_difference_as_percent_of_the_mean_size": 10.6, "mean_absolute_difference_in_changes_between_members_as_percent_of_their_mean_size": 47.6}, "BEEF-vdW against rev-vdW-DF2": {"on_each_member's_sign": {"agree": 2, "disagree": 0}, "on_each_pair's_order": {"agree": 1, "disagree": 0}, "mean_difference": 0.28, "mean_absolute_difference_as_percent_of_the_mean_size": 9.6, "mean_absolute_difference_in_changes_between_members_as_percent_of_their_mean_size": 38.1}}}, {"quantity": "the change of work function, in eV", "methods_and_checks": ["Plane-wave PAW DFT in VASP 6.6.1, at 0 K with no vibrations. rev-vdW-DF2 relaxed the structures, and r²SCAN+rVV10, optB88-vdW and BEEF-vdW are single points on those. These calculations missed our marks against measured monolayers, as their changes of work function are off by 69 to 87%, mostly too negative, and their energies are unchecked. A second, harder search of 55 random layers found a packing over 0.1 eV lower for 3 of them, by up to 0.3 eV (16%). It moved their changes of work function, which depend strongly on the packing, by about 0.14 eV (12%) on average, and by up to 1.6 eV."], "members": [{"member": "R = 1H,1H,2H,2H-perfluorohexyl", "rev-vdW-DF2": -1.53, "r²SCAN+rVV10": -1.59, "optB88-vdW": -1.53, "BEEF-vdW": -1.48}, {"member": "R = pentafluorophenyl", "rev-vdW-DF2": -1.06, "r²SCAN+rVV10": -1.13, "optB88-vdW": -1.05, "BEEF-vdW": -1.0}], "agreement": {"margin": 0.3, "all methods": {"on_each_member's_sign": {"agree": 2, "disagree": 0}, "on_each_pair's_order": {"agree": 1, "disagree": 0}}, "r²SCAN+rVV10 against rev-vdW-DF2": {"on_each_member's_sign": {"agree": 2, "disagree": 0}, "on_each_pair's_order": {"agree": 1, "disagree": 0}, "mean_difference": -0.065, "mean_absolute_difference_as_percent_of_the_mean_size": 5.0, "mean_absolute_difference_in_changes_between_members_as_percent_of_their_mean_size": 2.1}, "optB88-vdW against rev-vdW-DF2": {"on_each_member's_sign": {"agree": 2, "disagree": 0}, "on_each_pair's_order": {"agree": 1, "disagree": 0}, "mean_difference": 0.005, "mean_absolute_difference_as_percent_of_the_mean_size": 0.4, "mean_absolute_difference_in_changes_between_members_as_percent_of_their_mean_size": 2.1}, "BEEF-vdW against rev-vdW-DF2": {"on_each_member's_sign": {"agree": 2, "disagree": 0}, "on_each_pair's_order": {"agree": 1, "disagree": 0}, "mean_difference": 0.055, "mean_absolute_difference_as_percent_of_the_mean_size": 4.2, "mean_absolute_difference_in_changes_between_members_as_percent_of_their_mean_size": 2.1}}}]}